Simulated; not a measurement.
{"property": "nucleation of a metal on a surface: a small cluster, flat against heaped", "metal": "Cu", "atoms": 3, "substrate": "Rh(111)", "series": ["Cu clusters on Rh(111), by the number of atoms", "Clusters of 3 atoms on Rh(111), by the metal", "Clusters of 3 Cu atoms, by the substrate"], "slab": "The slab was cut from the bulk crystal, and its lowest 32 atoms are held. Its cell has 64 atoms.", "method": "Plane-wave PAW DFT, with a dipole correction, a 3×3 k-mesh and 0.15 eV of Gaussian smearing, from which the energies are extrapolated to none. PBEsol (cutoff 420 eV) chose the structures. r²SCAN+rVV10 (450 eV) and RPBE (420 eV) relaxed those again wherever they give a value, with no wider search. Each of these has its own lattice constant. In the DFT code each final energy had a search for lower electronic states with collinear spins, which doesn't try every magnetic order. There is no spin–orbit, zero-point or thermal term, and no vibrations were calculated. The free atom is in each method's lowest state, which needn't be the real atom's.", "search": "The learned potentials PET-MAD-S v1.6.0 and PET-OMat-S v1.0.0 (with D3) relaxed 200 random, grown and altered starts, and any that split or came within 4.3 Å of its periodic image was dropped. PBEsol at 420 eV on a 2×2 k-mesh shifted off Γ began to relax 8 of their low structures, and went on with 5, of which 4 had the full settings. A potential also chose some of the relaxations' steps, but every structure here ends on DFT's own forces (at most 0.06 eV/Å, or 0.08 in the other relaxed methods).", "definitions": "A cluster is heaped if an atom sits on top of others, or stands over 1.2 Å above one and clearly further from the slab, so an upright one counts. Any other is called flat, and can be tilted, puckered or even three-dimensional. Either may be a saddle. One under which a bond of the slab has parted counts apart, as reacted. Reactions, alloying and defects weren't searched for. But for their difference, the energies are of the lower of flat and heaped, and a positive binding is a gain.", "known_errors": "This method missed our own marks against measurements. In r²SCAN+rVV10, dimers' binding on metals had a median error of 47% (0.09 eV; always guessing the measured median gives 34%), too strong in 6 of 14, with the right sign in 10 of 11 changes over 0.1 eV. Lone atoms' binding, nearly all on metals, had a median error of 26% (0.53 eV; always guessing the measured median gives 15%), too strong in 21 of 26, with the right sign in 48 of 62 changes over 0.1 eV. Whether the flat cluster of six is the lower gave the observed wetting in 50 of 59 pairs, and wrongly said 'wets' in 9 and 'does not wet' in 0, while guessing that metals alone are wetted gets 50. No nitride, silica or passivated face was among these. A search of twice the effort from another seed, on 25 random pairs of this sort, ended over 0.1 eV lower for 8 of 129 structures and as much higher for 1 (by at most 1.2 eV, or 11% of that one's binding against free atoms). It found 6 forms that the first hadn't, and missed 3. With a denser mesh (and a metal one layer thicker) or a wider sheet, the binding per atom of 12 clusters of four against free atoms moved by at most 0.09 eV (2%). Heaped less flat moved by at most 0.11 eV (10% of its mean size), but for one case whose new search missed the lowest heap, by 2.0 eV.", "doubts": ["Some of these results are doubtful; see the notes after them."], "energies_eV": {"heaped less flat, for the whole cluster (positive if flat is lower)": {"PBEsol": 1.5, "RPBE": 1.08}, "binding per atom, against lone adatoms": {"PBEsol": 0.27, "r²SCAN+rVV10": 0.29, "RPBE": 0.21}, "binding of the last atom, against a lone adatom": {"PBEsol": 0.56, "r²SCAN+rVV10": 0.58, "RPBE": 0.42}, "energy per atom over the bulk metal": {"PBEsol": 0.38, "r²SCAN+rVV10": 0.4, "RPBE": 0.25}, "binding per atom, against free atoms": {"PBEsol": 3.7, "r²SCAN+rVV10": 3.73, "RPBE": 2.79}}, "agreement_on_the_sign": {"heaped less flat, for the whole cluster (positive if flat is lower)": "all 2 methods agree", "binding per atom, against lone adatoms": "all 3 methods agree"}, "changes_of_form": ["In r²SCAN+rVV10 the heaped cluster became flat."], "structures_in_PBEsol": {"surface_cell_ang": [[10.69, 0.0], [5.35, 9.26]], "flat": {"shape": "planar", "raised_atoms": 0, "distances_between_neighbours_ang": [2.48, 2.48, 2.48], "each_atom's_nearest_in_the_slab_ang": ["Rh 2.49, Rh 2.49, Rh 2.57", "Rh 2.49, Rh 2.49, Rh 2.57", "Rh 2.49, Rh 2.49, Rh 2.57"], "heights_over_the_clean_slab's_highest_atom_but_H_ang": [1.97, 1.97, 1.97], "largest_move_of_a_slab_atom_but_H_ang": 0.05, "bader_charge_e": 0.37, "atoms'_Hirshfeld_moments_muB": [0.0, 0.0, 0.0], "moment_of_the_cell_muB": 0.0, "work_function_eV": 4.64, "binding_within_the_cluster_lifted_off_and_frozen_eV": 3.85, "binding_of_that_frozen_cluster_to_the_slab_eV": 7.25, "distance_to_its_periodic_image_ang": 8.2, "atoms_from_its_middle_ang": ["Cu -1.24 -0.72 0.00", "Cu 1.24 -0.72 0.00", "Cu 0.00 1.43 0.00"], "nearest_slab_atoms_ang": ["Rh -1.38 0.80 -1.97", "Rh 0.00 -1.59 -1.97", "Rh 1.38 0.80 -1.97", "Rh 0.00 3.11 -1.95", "Rh -2.69 -1.56 -1.95", "Rh 2.69 -1.56 -1.95"]}, "heaped": {"shape": "planar", "raised_atoms": 1, "distances_between_neighbours_ang": [2.3, 2.3, 2.51], "each_atom's_nearest_in_the_slab_ang": ["Rh 2.49, Rh 2.53, Rh 2.53", "Rh 4.08", "Rh 2.49, Rh 2.53, Rh 2.53"], "heights_over_the_clean_slab's_highest_atom_but_H_ang": [1.98, 3.84, 1.98], "largest_move_of_a_slab_atom_but_H_ang": 0.05, "bader_charge_e": 0.27, "atoms'_Hirshfeld_moments_muB": [0.0, 0.0, 0.0], "moment_of_the_cell_muB": 0.0, "work_function_eV": 4.63, "binding_within_the_cluster_lifted_off_and_frozen_eV": 4.11, "binding_of_that_frozen_cluster_to_the_slab_eV": 5.49, "distance_to_its_periodic_image_ang": 8.2, "atoms_from_its_middle_ang": ["Cu -1.25 -0.18 -0.62", "Cu 0.00 0.36 1.24", "Cu 1.25 -0.18 -0.62"], "nearest_slab_atoms_ang": ["Rh 0.00 -0.97 -2.62", "Rh 1.35 1.41 -2.58", "Rh -1.34 1.41 -2.58", "Rh -2.68 -0.93 -2.57", "Rh 2.68 -0.93 -2.57"]}}, "lone_adatom": {"binding_against_the_free_atom_eV": {"PBEsol": 3.43, "r²SCAN+rVV10": 3.45, "RPBE": 2.58}, "in_PBEsol": {"each_atom's_nearest_in_the_slab_ang": ["Rh 2.47, Rh 2.47, Rh 2.47"], "heights_over_the_clean_slab's_highest_atom_but_H_ang": [1.91], "largest_move_of_a_slab_atom_but_H_ang": 0.04, "bader_charge_e": 0.18, "atoms'_Hirshfeld_moments_muB": [0.0], "moment_of_the_cell_muB": 0.0, "work_function_eV": 4.89}}, "free_atom's_unpaired_electrons": {"PBEsol": 1.0, "r²SCAN+rVV10": 1.0, "RPBE": 1.0}, "bulk_metal_cohesive_energy_eV": {"PBEsol": 4.08, "r²SCAN+rVV10": 4.14, "RPBE": 3.04}, "clean_slab_in_PBEsol": {"work_function_eV": 5.29}, "other_runs": "Those of the lone adatom, the clean slab and the other references are in this pair's record of two atoms, and each smaller cluster's in its own.", "notes_on_the_results": {"doubts": ["The clean slab is magnetic in r²SCAN+rVV10, which may be an artefact, and the energies there include whatever of that magnetism the metal quenches."]}, "run_times": ["search for a cluster's structures on the learned potential PET-MAD-S v1.6.0 (67 atoms): 224 s on 8 vCPUs (Intel Xeon).", "search for a cluster's structures on the learned potential PET-OMat-S v1.0.0 (67 atoms): 118 s on 8 vCPUs (AMD EPYC).", "PBEsol points of a first look at a cluster (first steps chosen on PET-MAD-S v1.6.0, corrected to them), in the DFT code, 4 runs (67 atoms): 54 to 74 s each on 8 vCPUs (AMD EPYC, Intel Xeon).", "PBEsol points of a first look at a cluster (first steps chosen on PET-OMat-S v1.0.0, corrected to them), in the DFT code, 4 runs (67 atoms): 54 to 100 s each on 8 vCPUs (AMD EPYC, Intel Xeon).", "PBEsol points that relax a cluster, with the search for lower states (first steps chosen on PET-MAD-S v1.6.0, corrected to them), in the DFT code, 3 runs (67 atoms): 269 to 579 s each on 16 vCPUs (AMD EPYC, Intel Xeon).", "PBEsol points that relax a cluster, with the search for lower states (first steps chosen on PET-OMat-S v1.0.0, corrected to them), in the DFT code (67 atoms): 341 s on 16 vCPUs (Intel Xeon).", "r²SCAN+rVV10 points that relax a cluster, with the search for lower states (first steps chosen on PET-MAD-S v1.6.0, corrected to them), in the DFT code (67 atoms): 698 s on 16 vCPUs (Intel Xeon).", "RPBE points that relax a cluster, with the search for lower states (first steps chosen on PET-MAD-S v1.6.0, corrected to them), in the DFT code (67 atoms): 468 s on 16 vCPUs (Intel Xeon).", "PBEsol single points of a cluster lifted off its slab, with the search for lower states, in the DFT code, 2 runs (3 atoms): 10 to 14 s each on 8 vCPUs (AMD EPYC).", "r²SCAN+rVV10 points that relax a cluster, with the search for lower states (first steps chosen on PET-OMat-S v1.0.0, corrected to them), in the DFT code (67 atoms): 982 s on 16 vCPUs (AMD EPYC).", "RPBE points that relax a cluster, with the search for lower states (first steps chosen on PET-OMat-S v1.0.0, corrected to them), in the DFT code (67 atoms): 621 s on 16 vCPUs (Intel Xeon)."]}